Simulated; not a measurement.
{"formula": "Fr2RbScBr6", "space_group": "Fm-3m", "property": "effective masses", "method": {"name": "r²SCAN+rVV10 without spin–orbit coupling or phonons, as the bare bands' conductivity masses, averaged over each edge's carriers at 300 K", "program": "The DFT code and BoltzTraP2 26.3.1", "known_error": "We have no test on bands as narrow as its electrons', whose masses depend strongly on the functional, and whose real carriers often hop as small polarons, while in our tests the holes' masses of nine semiconductors were 13% off HSE06's."}, "notes": ["The distance to the next band is the least at one k-point, among the states within 0.1 eV of the edge.", "Spin–orbit coupling on its heavy atoms can change the masses markedly.", "Spin–orbit coupling splits a degenerate valence top, and in our tests on nine cubic crystals made the holes' density-of-states mass 1.8 times lighter.", "The remaining notes are on the crystal's structure and ground state.", "Nearly all the compounds of Fr from which the hull is built are copies of like elements' compounds, so a missing competing phase is likelier than usual.", "The gap of a halide in r²SCAN+rVV10 is typically 25 to 35% too narrow, by our tests."], "structure": {"cell": {"a": 11.619}, "sites": [["Fr", "8c", 0.25, 0.25, 0.25], ["Rb", "4a", 0, 0, 0], ["Sc", "4b", 0.5, 0.5, 0.5], ["Br", "24e", 0.2734, 0, 0]], "relaxed_in": "r²SCAN+rVV10", "starting_structure": "a guess, made by putting other elements into another crystal's structure, with its cell estimated from like compounds, by learned potentials and a fit to DFT's volumes"}, "values": {"electron_mass_mₑ": 3.1, "electron_density_of_states_mass_mₑ": 7.5, "effective_density_of_conduction_states_at_300_K_per_cm3": 5.1e+20, "conduction_bottom_at": "X", "distance_to_the_next_conduction_band_eV": 0.0, "hole_mass_mₑ": 2.7, "hole_density_of_states_mass_mₑ": 9.2, "effective_density_of_valence_states_at_300_K_per_cm3": 7e+20, "valence_top_at": "Γ", "distance_to_the_next_valence_band_eV": 0.0}, "ground_state": {"method": "r²SCAN+rVV10", "program": "dft", "energy_above_hull_meV_per_atom": 24, "magnetic_order": "none"}, "notes_on_the_results": {"notes": ["Three bands meet at the valence top, to within 5 meV."]}, "run_times": {"this_property": ["r²SCAN+rVV10 single point with band energies, 3 runs (10 atoms, 3×3×3 k-mesh): from 21 s (bands at 2 k-points) to 26 s (bands at 10 k-points) on 4 vCPUs (Intel Xeon), summing to 71 s.", "r²SCAN+rVV10 single point with band energies, 4 runs (10 atoms, 3×3×3 k-mesh): from 25 s (bands at 117 k-points) to 32 s (bands at 61 k-points) on 16 vCPUs, summing to 1.9 min.", "BoltzTraP2, band interpolation and Boltzmann transport (10 atoms, 9 bands, 189 irreducible k-points): 6 s on 4 vCPUs (AMD EPYC).", "Together these used 35 vCPU-minutes."]}}